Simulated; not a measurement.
{"formula": "Rb5GdCr4O16", "space_group": "P2/m", "property": "refractive index and optical absorption", "method": {"name": "r²SCAN by independent particles, moved to HSE06's gap, without excitons, local fields, phonons or spin–orbit coupling", "program": "dft", "known_error": "We have no test on magnets, and in our tests on 54 other crystals with direct gaps over 1.2 eV, it missed the refractive index measured below the gap by 3% on average."}, "notes": ["In a magnet one shift for all transitions is crude, and those within an ion's own shell, which colour many such crystals, are missing. r²SCAN misplaces the f levels of Gd, so the transitions from or to them are unreliable.", "The chromate ion also absorbs light below this gap, by an excitation within the ion, so the gap is no edge of absorption. The onsets and the Abbe number are then too high, and the index too low.", "The onsets share the error of HSE06's gap. We have no test on chromates, and in our tests on 35 oxides of other early transition metals with wide gaps, HSE06 lay 1.0 eV above the measured edge of absorption on average.", "Coordinates of k are in the reciprocal axes of the conventional cell.", "The remaining notes are on the crystal's structure and ground state.", "The gap in r²SCAN is typically 20 to 30% too narrow, by our tests.", "r²SCAN can choose the wrong magnetic order, or give one to a crystal that really has none."], "caution": "The crystal's structure or ground state is in some doubt; see the notes after the results.", "values": {"refractive_index_at_long_wavelengths": 1.92, "electronic_permittivity": 3.7, "refractive_index_at_589_nm": 1.99, "refractive_index_at_589_nm_by_polarisation": {"at 49° from a": 1.97, "along b": 1.98, "at 29° from c": 2.01}, "birefringence_at_long_wavelengths": 0.038, "birefringence_at_589_nm": 0.041, "abbe_number": 20, "onset_of_direct_absorption_at_1_per_μm_eV": 4.03, "onset_above_band_gap_eV": 0.16, "onset_of_direct_absorption_at_10_per_μm_eV": 4.57, "direct_absorption_at_589_nm_per_μm": 0, "efficiency_of_an_ideal_solar_cell_0.5_μm_thick_by_direct_absorption_percent": 0.0}, "structure": {"cell": {"a": 8.018, "b": 5.869, "c": 9.696, "beta": 109.68}, "sites": [["Rb", "1a", 0, 0, 0], ["Rb", "2m", 0.4073, 0, 0.8032], ["Rb", "2n", 0.122, 0.5, 0.7079], ["Gd", "1h", 0.5, 0.5, 0.5], ["Cr", "2m", 0.2095, 0, 0.3989], ["Cr", "2n", 0.2999, 0.5, 0.1035], ["O", "2m", -0.0048, 0, 0.3257], ["O", "2m", 0.2945, 0, 0.272], ["O", "2n", 0.1274, 0.5, 0.1543], ["O", "2n", 0.4824, 0.5, 0.2568], ["O", "4o", 0.2802, 0.2353, 0.5002], ["O", "4o", 0.2981, 0.2762, 0.0034]], "relaxed_in": "r²SCAN", "starting_structure": "a guess, made by putting other elements into another crystal's structure, and relaxing or resizing it with learned potentials"}, "ground_state": {"method": "r²SCAN", "program": "dft", "energy_above_hull_meV_per_atom": 0, "magnetic_order": "ferromagnetic", "kind_of_order_is_decided_in_this_method": false}, "notes_on_the_results": {"notes": ["Every transition is moved up by 1.18 eV, which makes the least direct gap 3.94 eV, as in HSE06. The band gap in HSE06 is 3.88 eV, and without phonons nothing is absorbed between the two.", "The transition across r²SCAN's least direct gap, at the zone-boundary point k = (0, 0.5, 0.5), is forbidden or nearly so: its Kane energy 2|p|²/m is under 0.01 eV. The first transition at that point whose mean Kane energy is 1 eV or more lies 1.17 eV higher.", "Some polarisation reaches 1 per μm at 4.01 eV, and at 4.27 eV all of them do, a spread of 0.26 eV. The first polarisation lies at 5° from c and the last at 4° from a, 69° apart. In between, the strongest absorption falls back to 1.3 per μm, at 4.16 eV.", "Up to 11 eV, the mean ε₂, smoothed by 0.1 eV, has peaks of 6.8 at 4.9 eV, 3.7 at 6.8 eV, 5.7 at 8.0 eV and 2.8 at 9.9 eV.", "The remaining notes are on the crystal's structure and ground state.", "The magnetic order is undecided, since the lowest states are too close to rank with confidence."]}, "run_times": {"this_property": ["HSE06 single point with band energies (26 atoms, 18 k-points, bands at 7 k-points, spin-polarised): 70 s on 16 vCPUs (Intel Xeon).", "r²SCAN single point with independent-particle optics (26 atoms, 96 k-points, 48-point k-mesh for the optics, 230 bands, k·p interpolation between the k-points, spin-polarised): 1.9 min on 16 vCPUs (Intel Xeon).", "r²SCAN single point with independent-particle optics (26 atoms, 96 k-points, 1 k-point for the optics, 76 empty bands, spin-polarised): 2.5 min on 16 vCPUs (Intel Xeon).", "Together these used 90 vCPU-minutes."]}}